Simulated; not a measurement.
{"material": "Pnma MoO₃(100) on F-43m GaAs(110)", "family": "junctions of semiconductors and insulators", "design": {"substrate": "GaAs", "film": "MoO3", "fit": 1}, "method": "One abrupt interface between two stoichiometric slabs in vacuum, at 0 K, with the film strained to the substrate. Indices are on the axes of each space group's standard setting. Each crystal was relaxed beforehand in r²SCAN+rVV10 in VASP. The learned potential PET-MAD ranked its faces and endings, and with D3 chose the arrangement, and but for magnetic metals and some other magnets set the film's thinning and inner displacements and each slab's far face, which DFT holds as they are. r²SCAN+rVV10 in our DFT code (PAW, 480 eV, dipole correction) relaxed up to 6 Å on each side of the interface, and the same atoms of each slab alone, for up to three pairs of endings. The values are those of the pair with the highest work of separation less the cost of its two cuts, which is the potential's less what the bare slabs gain in DFT. Band edges are those of the unstrained bulk crystals in HSE06, plus any spin–orbit shift from r²SCAN in VASP, lined up by the atoms' potentials in each slab's middle, and followed to the interface along any field there.", "check_against_measurements": {"summary": "The valence offsets were compared with published measurements on 103 pairs, whatever face was measured, and the conduction offsets on 40, many of them derived from measured gaps. They were 0.91 and 0.93 eV off (root mean square). Half of the valence offsets were within 0.38 eV, but 19 missed by over 1 eV, and the worst by 3.9 eV. Sorted afterwards, those with a face that is said to be made neutral by a partly filled plane, or with a warning of a field, did no better than predicting no change, and those with a gap of over 6 eV were about 1.2 eV off. The work and the dipole are unchecked. About a fifth of the library was added after this comparison: most of its magnets, ordered alloys and semimetals, every crystal of over 24 atoms, and those with Pr, Nd or a noble gas.", "properties": {"valence offset": {"bar": "missed, with a mean error in a change of 0.92 eV, against a bar of 0.35 and 1.76 for predicting no change", "least_change_taken_as_resolved": "0.95 eV"}, "conduction offset": {"bar": "missed, with a mean error in a change of 0.70 eV, against a bar of 0.35 and 1.42 for predicting no change", "least_change_taken_as_resolved": "0.95 eV"}}}, "known_limit": "Our DFT code often warns that a k-mesh, which is shifted off Γ, lacks the crystal's symmetry. For 107 bulk crystals with that warning, the HSE06 gaps were within 0.1 eV of VASP's. Its effect on the slabs is untested.", "warnings": ["Nothing tests how far the two crystals would react in time, or whether this interface could be grown. Other faces, endings or oxygen contents can give very different values."], "caution": "Some of these results are doubtful; see the notes after them.", "substrate": {"formula": "GaAs", "space_group": "F-43m", "lattice_lengths_A": [5.65, 5.65, 5.65], "face": "(110)", "cells_in_the_ending": 1, "outer_planes_before_relaxing": "GaAs, GaAs at 2.0 Å", "on_the_relaxed_bare_face": "each element's outermost atom lies at a depth of 0.0 Å for As and 0.7 Å for Ga", "hse06_gap_eV": 1.31, "r2scan_rvv10_gap_without_spin_orbit_coupling_eV": 1.02, "spin_orbit_coupling_included": true, "bare_ionisation_energy_eV": 5.17, "bare_electron_affinity_eV": 3.87}, "film": {"formula": "MoO3", "space_group": "Pnma", "lattice_lengths_A": [13.616, 3.687, 3.901], "face": "(100)", "cells_in_the_ending": 1, "outer_planes_before_relaxing": "O, MoO at 1.8 Å, O at 2.2 Å", "on_the_relaxed_bare_face": "each element's outermost atom lies at a depth of 0.0 Å for O and 1.7 Å for Mo", "note": "The lattice lengths are the unstrained crystal's, and the bare levels the strained film's.", "hse06_gap_eV": 3.2, "r2scan_rvv10_gap_without_spin_orbit_coupling_eV": 2.25, "spin_orbit_coupling_included": true, "bare_ionisation_energy_eV": 9.55, "bare_electron_affinity_eV": 6.35}, "fit": "3 cells of MoO₃(100) on 2 of GaAs(110), with [001] along [1-10], in 45.1 Å² and 120 atoms; the film is strained by +2.4% and +2.2% in the plane and −2.5% along its normal", "values": {"valence_offset_eV": -3.15, "conduction_offset_eV": -1.26, "work_of_separation_J_per_m2": 0.41, "shortest_distance_across_A": 2.01, "interface_dipole_eV": 1.23, "alignment": "staggered (type II), with the lower conduction edge in MoO₃ and the higher valence edge in GaAs"}, "standard_errors": {"valence_offset_eV": 0.2, "conduction_offset_eV": 0.2, "interface_dipole_eV": 0.2}, "definitions": {"valence_offset_eV": "The film's valence edge less the substrate's.", "conduction_offset_eV": "The film's conduction edge less the substrate's.", "work_of_separation_J_per_m2": "The energy to part the interface into two relaxed slabs, with the film still strained.", "shortest_distance_across_A": "The shortest distance between an atom of the substrate and one of the film.", "interface_dipole_eV": "How far joining raises the film's levels against the substrate's, from where a common vacuum level puts them.", "standard_errors": "Rough allowances for tied endings, a field in a slab, charge in r²SCAN's bands or a semimetal's gap on the k-mesh. They aren't statistical, and leave out the method's own error."}, "search": ["the learned potential PET-MAD, with D3's dispersion, relaxed 32 placings, and has a work of separation of 0.53 J/m² for this one", "GaAs ends, before relaxing and in one cell of its face, in GaAs, GaAs at 2.0 Å", "MoO₃ ends, before relaxing and in one cell of its face, in O, MoO at 1.8 Å, O at 2.2 Å"], "other_endings": [], "bonding": "shortest distance across 2.01 Å (O–Ga, the film's atom first); contacts within 1.17 times their covalent radii and 0.7 Å of both atoms' shortest: O–Ga 4.4 per nm² at 2.01–2.02 Å", "structure": {"cell_A": [[3.995, 0.0, 0.0], [0.0, 11.299, 0.0], [0.0, 0.0, 57.6]], "symbols": "Ga As Ga As Ga As Ga As Ga As Ga As Ga As Ga As Ga As Ga As Ga As Ga As Ga As Ga As Ga As Ga As Ga As Ga As Ga As Ga As Ga As Ga As Ga As Ga As O Mo O O O O Mo O O Mo O O O O Mo O O Mo O O O O Mo O O Mo O O O O Mo O O Mo O O O O Mo O O Mo O O O O Mo O O Mo O O O O Mo O O Mo O O O O Mo O O Mo O O O O Mo O", "substrate_atoms": 48, "positions_from_the_learned_potential_A": [[1.99, 2.42, 7.84], [3.99, 1.23, 7.17], [3.99, 0.01, 9.33], [1.99, 4.25, 9.43], [2.0, 2.81, 11.42], [3.99, 1.39, 11.39], [0.0, 0.0, 13.4], [2.0, 4.24, 13.4], [2.0, 2.82, 15.4], [0.0, 1.41, 15.4], [0.0, 0.0, 17.4], [2.0, 4.24, 17.4], [2.0, 2.82, 19.4], [0.0, 1.41, 19.4], [0.0, 0.0, 21.39], [2.0, 4.24, 21.39], [2.0, 2.82, 23.39], [0.0, 1.41, 23.39], [3.99, 0.07, 25.46], [2.0, 4.15, 25.42], [2.0, 2.86, 27.59], [3.99, 1.4, 27.54], [0.0, 10.8, 29.17], [1.99, 4.32, 29.53], [1.99, 8.07, 7.84], [3.99, 6.88, 7.17], [3.99, 5.66, 9.33], [1.99, 9.9, 9.43], [2.0, 8.46, 11.42], [3.99, 7.04, 11.39], [0.0, 5.65, 13.4], [2.0, 9.89, 13.4], [2.0, 8.47, 15.4], [0.0, 7.06, 15.4], [0.0, 5.65, 17.4], [2.0, 9.89, 17.4], [2.0, 8.47, 19.4], [0.0, 7.06, 19.4], [0.0, 5.65, 21.39], [2.0, 9.89, 21.39], [2.0, 8.47, 23.39], [0.0, 7.06, 23.39], [0.0, 5.57, 25.36], [2.0, 9.94, 25.34], [2.0, 8.49, 27.29], [0.0, 7.1, 27.22], [3.99, 5.62, 29.12], [2.0, 9.48, 29.45], [0.25, 1.35, 50.43], [0.47, 1.35, 48.78], [2.2, 1.35, 48.6], [0.16, 3.24, 48.28], [0.1, 1.35, 46.49], [2.07, 3.24, 46.19], [3.79, 3.24, 46.0], [0.01, 3.24, 44.34], [2.01, 1.35, 43.78], [1.8, 1.35, 42.12], [0.07, 1.32, 41.94], [2.11, 3.23, 41.63], [2.16, 1.35, 39.85], [0.2, 3.26, 39.54], [2.47, 3.22, 39.35], [2.27, 3.21, 37.69], [0.27, 1.33, 37.15], [0.49, 1.35, 35.49], [2.21, 1.32, 35.31], [0.17, 3.25, 34.98], [0.08, 1.33, 33.34], [2.05, 3.22, 32.89], [3.78, 3.16, 32.75], [0.01, 2.85, 31.11], [0.25, 5.12, 50.43], [0.47, 5.12, 48.78], [2.2, 5.12, 48.6], [0.16, 7.0, 48.28], [0.1, 5.12, 46.49], [2.07, 7.0, 46.19], [3.79, 7.01, 46.0], [0.01, 7.01, 44.34], [2.01, 5.12, 43.78], [1.8, 5.12, 42.12], [0.07, 5.09, 41.94], [2.11, 6.99, 41.63], [2.16, 5.12, 39.85], [0.2, 7.03, 39.54], [2.47, 6.98, 39.35], [2.27, 6.98, 37.69], [0.27, 5.1, 37.15], [0.46, 5.12, 35.5], [2.19, 5.13, 35.26], [0.15, 6.99, 34.91], [0.1, 5.13, 33.04], [2.07, 7.0, 32.69], [3.78, 6.95, 32.53], [0.0, 6.8, 30.82], [0.25, 8.89, 50.43], [0.47, 8.88, 48.78], [2.2, 8.88, 48.6], [0.16, 10.77, 48.28], [0.1, 8.89, 46.49], [2.07, 10.77, 46.19], [3.79, 10.77, 46.0], [0.01, 10.77, 44.34], [2.01, 8.89, 43.78], [1.8, 8.88, 42.12], [0.07, 8.85, 41.94], [2.11, 10.76, 41.63], [2.16, 8.89, 39.85], [0.2, 10.8, 39.54], [2.47, 10.75, 39.35], [2.27, 10.74, 37.69], [0.27, 8.86, 37.15], [0.46, 8.83, 35.49], [2.19, 8.85, 35.25], [0.16, 10.71, 34.91], [0.1, 8.85, 32.97], [2.05, 10.73, 32.89], [3.77, 10.76, 32.8], [0.03, 11.19, 31.13]], "relaxed_positions_A": [[1.99, 2.42, 7.84], [3.99, 1.23, 7.17], [3.99, 0.01, 9.33], [1.99, 4.25, 9.43], [2.0, 2.81, 11.42], [3.99, 1.39, 11.39], [0.0, 0.0, 13.4], [2.0, 4.24, 13.4], [2.0, 2.82, 15.4], [0.0, 1.41, 15.4], [0.0, 0.0, 17.4], [2.0, 4.24, 17.4], [2.0, 2.82, 19.4], [0.0, 1.41, 19.4], [0.0, 0.0, 21.39], [2.0, 4.24, 21.39], [2.0, 2.82, 23.39], [0.0, 1.41, 23.39], [3.99, 0.08, 25.45], [2.0, 4.17, 25.42], [2.0, 2.89, 27.56], [4.0, 1.43, 27.53], [-0.0, 10.83, 29.12], [1.99, 4.41, 29.48], [1.99, 8.07, 7.84], [3.99, 6.88, 7.17], [3.99, 5.66, 9.33], [1.99, 9.9, 9.43], [2.0, 8.46, 11.42], [3.99, 7.04, 11.39], [0.0, 5.65, 13.4], [2.0, 9.89, 13.4], [2.0, 8.47, 15.4], [0.0, 7.06, 15.4], [0.0, 5.65, 17.4], [2.0, 9.89, 17.4], [2.0, 8.47, 19.4], [0.0, 7.06, 19.4], [0.0, 5.65, 21.39], [2.0, 9.89, 21.39], [2.0, 8.47, 23.39], [0.0, 7.06, 23.39], [0.0, 5.58, 25.35], [2.0, 9.95, 25.35], [2.0, 8.49, 27.31], [0.0, 7.1, 27.22], [3.99, 5.72, 29.22], [2.0, 9.5, 29.47], [0.23, 1.37, 50.39], [0.45, 1.36, 48.74], [2.18, 1.36, 48.57], [0.14, 3.25, 48.24], [0.09, 1.37, 46.45], [2.05, 3.25, 46.15], [3.77, 3.25, 45.96], [-0.01, 3.25, 44.3], [1.99, 1.37, 43.75], [1.78, 1.36, 42.09], [0.06, 1.33, 41.9], [2.09, 3.24, 41.59], [2.14, 1.37, 39.81], [0.18, 3.28, 39.51], [2.46, 3.23, 39.32], [2.25, 3.23, 37.66], [0.25, 1.34, 37.11], [0.5, 1.36, 35.46], [2.22, 1.33, 35.3], [0.19, 3.25, 35.0], [0.04, 1.36, 33.34], [2.04, 3.25, 32.89], [3.79, 3.2, 32.74], [0.0, 2.93, 31.1], [0.23, 5.13, 50.39], [0.45, 5.13, 48.74], [2.18, 5.13, 48.57], [0.14, 7.02, 48.24], [0.09, 5.13, 46.45], [2.05, 7.02, 46.15], [3.77, 7.02, 45.96], [-0.01, 7.02, 44.3], [1.99, 5.13, 43.75], [1.78, 5.13, 42.09], [0.06, 5.1, 41.9], [2.09, 7.01, 41.59], [2.14, 5.13, 39.81], [0.18, 7.04, 39.51], [2.46, 7.0, 39.32], [2.25, 6.99, 37.66], [0.25, 5.11, 37.11], [0.47, 5.12, 35.45], [2.19, 5.15, 35.27], [0.16, 7.01, 34.88], [0.08, 5.12, 33.17], [2.07, 6.98, 32.75], [3.8, 6.98, 32.64], [0.02, 6.82, 30.91], [0.23, 8.9, 50.39], [0.45, 8.9, 48.74], [2.18, 8.9, 48.57], [0.14, 10.78, 48.24], [0.09, 8.9, 46.45], [2.05, 10.78, 46.15], [3.77, 10.79, 45.96], [-0.01, 10.78, 44.3], [1.99, 8.9, 43.75], [1.78, 8.9, 42.09], [0.06, 8.87, 41.9], [2.09, 10.77, 41.59], [2.14, 8.9, 39.81], [0.18, 10.81, 39.51], [2.46, 10.76, 39.32], [2.25, 10.76, 37.66], [0.25, 8.88, 37.11], [0.46, 8.87, 35.45], [2.19, 8.86, 35.26], [0.18, 10.73, 34.92], [0.07, 8.85, 33.06], [2.07, 10.74, 32.86], [3.82, 10.8, 32.76], [0.04, 11.22, 31.1]], "largest_force_eV_per_A": 0.079}, "notes_on_the_results": {"warnings": ["In r²SCAN's narrower gaps the two crystals' bands overlap, so charge that passes between them may make the offsets too small."]}, "run_times": ["structure search with the learned potential PET-MAD and D3 (120 atoms): 192 s on 16 vCPUs (Intel Xeon).", "r²SCAN+rVV10 potentials and edges of a bulk crystal in our DFT code, 2 runs (2 to 16 atoms): 6 to 9 s each on 16 vCPUs (AMD EPYC, Intel Xeon).", "HSE06 band edges of a bulk crystal in our DFT code, 2 runs (2 to 16 atoms): 11 to 13 s each on 16 vCPUs (Intel Xeon).", "r²SCAN+rVV10 relaxation of a slab in our DFT code, 3 runs (48 to 120 atoms): 69 to 622 s each on 16 vCPUs (AMD EPYC, Intel Xeon).", "r²SCAN+rVV10 single point of a slab in our DFT code, 3 runs (48 to 120 atoms): 28 to 120 s each on 16 vCPUs (AMD EPYC)."]}